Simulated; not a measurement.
{"formula": "Sr2Ru7O18", "space_group": "P-1", "property": "phonon spectrum", "method": {"name": "harmonic phonons by finite displacements in r²SCAN", "program": "The DFT code for the forces and phonopy 4.13 for the interpolation, with our own scripts for the force constants and sums", "known_error": "In our tests on crystals that r²SCAN makes magnetic metals, the highest optical frequency at Γ, without any longitudinal shift, was typically 4% from the measured one and at worst 19% (12 crystals), but it gave a stable ferromagnet (hcp Co) a large imaginary mode in two programs."}, "notes": ["The force constants are from frozen waves at 8 distinct wavevectors, on a superlattice that is at least 13 Å across.", "The electrons are smeared by 0.15 eV, which weakens any anomaly that comes from the Fermi surface.", "The sums over the modes are given whether or not the crystal survives to each temperature, and leave out anharmonicity, thermal expansion, the electrons' part and the spins' part.", "The k-points can move a metal's low modes far: in our tests a denser mesh raised one by half in one metal, and made a large imaginary one real in another.", "The spectrum is that of this magnetic state, and weak moments that the real metal lacks could hide an instability.", "An instability that the Fermi surface causes between the calculated wavevectors could be missed, as could a weak one to a uniform strain.", "The Debye temperature is that of a Debye spectrum with the same mean frequency, and can lie far from the usual one, which rests on the sound waves.", "The dispersion's lines are in the reciprocal axes of the conventional cell, and run from Γ up to the wave that doubles the primitive cell. A point with * is interpolated, which is least sure for the lowest branches, and can make a real mode imaginary.", "Wavevectors q are in the reciprocal axes of the conventional cell.", "The remaining notes are on the crystal's structure and ground state.", "r²SCAN can choose the wrong magnetic order, or give one to a crystal that really has none."], "caution": "Some of these results are doubtful; see the notes after them.", "structure": {"cell": {"a": 6.665, "b": 7.048, "c": 7.538, "alpha": 92.39, "beta": 95.24, "gamma": 115.94}, "sites": [["Sr", "2i", 0.3148, 0.6826, 0.1046], ["Ru", "1a", 0, 0, 0], ["Ru", "2i", 0.1702, 0.3813, 0.6955], ["Ru", "2i", 0.2056, 0.8781, 0.6891], ["Ru", "2i", 0.387, 0.2803, 0.3831], ["O", "2i", 0.0637, 0.2723, 0.916], ["O", "2i", 0.0911, 0.7616, 0.4537], ["O", "2i", 0.0917, 0.1295, 0.2508], ["O", "2i", 0.1043, 0.6058, 0.7832], ["O", "2i", 0.2831, 0.1682, 0.6099], ["O", "2i", 0.287, 0.0111, 0.9305], ["O", "2i", 0.32, 0.5159, 0.4769], ["O", "2i", 0.4835, 0.5509, 0.8109], ["O", "2i", 0.4969, 0.0838, 0.3238]], "relaxed_in": "r²SCAN", "starting_structure": "a guess, made by putting other elements into another crystal's structure, and relaxing or resizing it with learned potentials"}, "values": {"has_imaginary_modes": false, "highest_frequency_cm-1": 769, "optical_frequencies_at_gamma_cm-1": [76, 80, 87, 88, 111, 112, 122, 136, 149, 156, 156, 168, 168, 179, 183, 196, 207, 218, 229, 230, 232, 240, 246, 251, 274, 275, 282, 289, 297, 305, 308, 316, 321, 330, 356, 366, 371, 373, 380, 380, 384, 396, 408, 422, 423, 431, 444, 446, 461, 468, 471, 476, 478, 490, 491, 492, 501, 502, 511, 521, 524, 542, 545, 550, 558, 584, 595, 605, 614, 626, 632, 639, 657, 679, 682, 698, 763, 767], "frequencies_at_zone_boundary_cm-1": {"q = (0, 0, 1/2)": [53, 66, 70, 73, 81, 85, 97, 108, 111, 119, 124, 134, 152, 162, 168, 170, 175, 177, 203, 209, 210, 218, 231, 242, 245, 248, 249, 253, 273, 279, 292, 296, 307, 314, 323, 326, 332, 334, 360, 365, 373, 374, 390, 394, 396, 403, 422, 426, 429, 452, 453, 464, 468, 469, 472, 475, 481, 488, 496, 499, 501, 518, 520, 532, 535, 543, 550, 566, 585, 597, 599, 612, 633, 633, 641, 650, 677, 679, 703, 764, 767], "q = (0, 1/2, 1/2)": [59, 70, 72, 80, 86, 92, 97, 114, 116, 123, 128, 133, 158, 162, 163, 167, 181, 188, 193, 209, 218, 225, 225, 235, 243, 257, 261, 267, 273, 276, 288, 292, 299, 305, 317, 327, 332, 336, 354, 367, 376, 381, 388, 399, 401, 406, 415, 419, 425, 434, 457, 458, 465, 468, 468, 478, 482, 487, 493, 499, 514, 515, 522, 529, 536, 548, 558, 562, 585, 592, 602, 618, 622, 624, 651, 657, 682, 684, 688, 765, 765], "q = (1/2, 0, 0)": [64, 69, 78, 79, 85, 99, 100, 109, 112, 120, 129, 139, 147, 151, 167, 177, 180, 184, 188, 199, 208, 228, 231, 235, 243, 248, 252, 267, 281, 281, 284, 298, 301, 309, 316, 319, 326, 353, 354, 364, 376, 378, 382, 390, 408, 414, 415, 422, 435, 435, 442, 460, 465, 471, 475, 486, 486, 489, 496, 496, 511, 512, 516, 532, 541, 547, 552, 561, 588, 594, 595, 614, 632, 633, 645, 655, 670, 672, 698, 764, 768], "q = (1/2, 1/2, 1/2)": [64, 73, 82, 85, 89, 105, 105, 116, 120, 124, 139, 141, 144, 155, 162, 174, 185, 188, 196, 205, 212, 221, 225, 232, 241, 254, 258, 268, 270, 280, 282, 286, 296, 298, 308, 321, 339, 345, 352, 372, 374, 380, 386, 396, 405, 407, 409, 422, 424, 444, 450, 454, 468, 469, 476, 479, 484, 490, 494, 497, 505, 513, 518, 528, 541, 543, 548, 577, 584, 588, 593, 618, 629, 630, 652, 663, 666, 667, 690, 765, 766], "q = (0, 1/2, 0)": [67, 72, 73, 81, 85, 91, 97, 108, 119, 120, 134, 140, 145, 157, 163, 173, 173, 185, 190, 213, 218, 225, 225, 239, 242, 251, 261, 263, 274, 278, 292, 300, 302, 304, 309, 320, 338, 344, 355, 367, 376, 386, 394, 399, 402, 405, 413, 415, 422, 439, 447, 465, 466, 475, 476, 481, 485, 488, 497, 502, 503, 507, 528, 531, 541, 545, 550, 554, 581, 592, 601, 612, 626, 628, 649, 656, 676, 685, 690, 765, 767], "q = (1/2, 1/2, 0)": [67, 69, 75, 75, 82, 95, 101, 111, 121, 127, 129, 138, 157, 159, 170, 172, 182, 190, 200, 202, 206, 217, 227, 228, 247, 256, 261, 265, 278, 282, 285, 294, 295, 304, 310, 320, 332, 349, 353, 370, 374, 383, 383, 390, 392, 407, 420, 424, 431, 443, 457, 457, 464, 464, 475, 481, 486, 490, 497, 501, 506, 512, 514, 536, 538, 543, 547, 574, 574, 592, 597, 618, 621, 629, 658, 661, 666, 668, 691, 765, 768], "q = (1/2, 0, 1/2)": [67, 68, 76, 80, 88, 90, 100, 101, 115, 119, 136, 139, 147, 153, 161, 175, 185, 193, 196, 200, 213, 220, 225, 242, 243, 248, 259, 263, 268, 277, 288, 297, 299, 305, 314, 324, 332, 342, 358, 365, 373, 376, 394, 394, 395, 399, 421, 430, 431, 438, 455, 456, 459, 472, 472, 479, 481, 494, 496, 498, 504, 511, 526, 529, 532, 547, 556, 566, 585, 598, 599, 623, 636, 641, 644, 655, 664, 668, 698, 762, 768]}, "dispersion_cm-1": {"(ζ, 0, 0)": {"ζ = 0": [0, 0, 0, 76, 80, 87, 88, 111, 112, 122, 136, 149, 156, 156, 168, 169, 179, 183, 196, 207, 218, 229, 230, 232, 240, 246, 251, 274, 275, 282, 289, 297, 305, 308, 316, 321, 330, 356, 366, 371, 373, 380, 380, 384, 396, 408, 422, 423, 431, 444, 446, 461, 468, 471, 476, 478, 490, 491, 492, 501, 501, 511, 521, 524, 542, 545, 550, 558, 584, 595, 605, 614, 626, 632, 639, 657, 679, 682, 698, 763, 767], "ζ = 1/4*": [42, 45, 74, 77, 83, 84, 92, 108, 113, 123, 130, 144, 149, 158, 166, 173, 180, 181, 194, 199, 215, 226, 231, 235, 244, 249, 251, 264, 278, 284, 288, 298, 304, 309, 317, 323, 326, 354, 357, 368, 374, 381, 382, 388, 396, 412, 419, 422, 434, 443, 444, 458, 464, 474, 475, 481, 482, 489, 496, 501, 510, 512, 519, 525, 542, 546, 551, 560, 587, 595, 598, 614, 630, 633, 641, 656, 674, 678, 698, 764, 768], "ζ = 1/2": [64, 69, 78, 79, 85, 99, 100, 109, 112, 120, 129, 139, 147, 151, 167, 177, 180, 184, 188, 199, 208, 228, 231, 235, 243, 248, 252, 267, 281, 281, 284, 298, 301, 309, 316, 319, 326, 353, 354, 364, 376, 378, 382, 390, 408, 414, 415, 422, 435, 435, 442, 460, 465, 471, 475, 486, 486, 489, 496, 496, 511, 512, 516, 532, 541, 547, 552, 561, 588, 594, 595, 614, 632, 633, 645, 655, 670, 672, 698, 764, 768]}, "(0, ζ, 0)": {"ζ = 0": [0, 0, 0, 76, 80, 87, 88, 111, 112, 122, 136, 149, 156, 156, 168, 169, 179, 183, 196, 207, 218, 229, 230, 232, 240, 246, 251, 274, 275, 282, 289, 297, 305, 308, 316, 321, 330, 356, 366, 371, 373, 380, 380, 384, 396, 408, 422, 423, 431, 444, 446, 461, 468, 471, 476, 478, 490, 491, 492, 501, 501, 511, 521, 524, 542, 545, 550, 558, 584, 595, 605, 614, 626, 632, 639, 657, 679, 682, 698, 763, 767], "ζ = 1/4*": [44, 46, 71, 76, 81, 88, 95, 108, 115, 120, 134, 140, 154, 156, 159, 167, 179, 184, 195, 212, 222, 225, 230, 238, 238, 251, 251, 263, 275, 285, 293, 295, 303, 311, 312, 317, 334, 350, 361, 368, 374, 383, 386, 393, 400, 406, 416, 421, 428, 443, 446, 462, 467, 471, 475, 482, 486, 490, 493, 499, 504, 512, 523, 528, 540, 547, 550, 557, 581, 596, 602, 612, 625, 631, 645, 655, 677, 686, 694, 764, 767], "ζ = 1/2": [67, 72, 73, 81, 85, 91, 97, 108, 119, 120, 134, 140, 145, 157, 163, 173, 173, 185, 190, 213, 218, 225, 225, 239, 242, 251, 261, 263, 274, 278, 292, 300, 302, 304, 309, 320, 338, 344, 355, 367, 376, 386, 394, 399, 402, 405, 413, 415, 422, 439, 447, 465, 466, 475, 476, 481, 485, 488, 497, 502, 503, 507, 528, 531, 541, 545, 550, 554, 581, 592, 601, 612, 626, 628, 649, 656, 676, 685, 690, 765, 767]}, "(0, 0, ζ)": {"ζ = 0": [0, 0, 0, 76, 80, 87, 88, 111, 112, 122, 136, 149, 156, 156, 168, 169, 179, 183, 196, 207, 218, 229, 230, 232, 240, 246, 251, 274, 275, 282, 289, 297, 305, 308, 316, 321, 330, 356, 366, 371, 373, 380, 380, 384, 396, 408, 422, 423, 431, 444, 446, 461, 468, 471, 476, 478, 490, 491, 492, 501, 501, 511, 521, 524, 542, 545, 550, 558, 584, 595, 605, 614, 626, 632, 639, 657, 679, 682, 698, 763, 767], "ζ = 1/4*": [32, 38, 54, 78, 82, 85, 91, 104, 115, 122, 128, 140, 155, 162, 167, 171, 177, 181, 201, 207, 209, 225, 231, 236, 243, 248, 251, 260, 276, 283, 289, 297, 306, 312, 320, 322, 327, 346, 364, 366, 374, 375, 388, 390, 396, 406, 422, 424, 430, 447, 450, 463, 468, 471, 472, 478, 485, 488, 495, 498, 505, 513, 520, 527, 538, 546, 549, 562, 584, 597, 602, 613, 629, 632, 641, 654, 677, 681, 701, 764, 767], "ζ = 1/2": [53, 66, 70, 73, 81, 85, 97, 108, 111, 119, 124, 134, 152, 162, 168, 170, 175, 177, 203, 209, 210, 218, 231, 242, 245, 248, 249, 253, 273, 279, 292, 296, 307, 314, 323, 326, 332, 334, 360, 365, 373, 374, 390, 394, 396, 403, 422, 426, 429, 452, 453, 464, 468, 469, 472, 475, 481, 488, 496, 499, 501, 518, 520, 532, 535, 543, 550, 566, 585, 597, 599, 612, 633, 633, 641, 650, 677, 679, 703, 764, 767]}}, "density_of_states": {"bin_width_cm-1": 40, "percent_of_modes": [0, 4, 7, 6, 6, 6, 6, 7, 4, 7, 6, 8, 8, 6, 4, 4, 5, 2, 0, 2]}, "mean_frequency_cm-1": 369, "mean_frequency_by_element_cm-1": {"Sr": 96, "Ru": 250, "O": 446}, "debye_temperature_of_the_mean_frequency_K": 708, "widest_gap_cm-1": 59, "branch_groups": [{"branches": 79, "range_cm-1": [0, 703], "kinetic_energy_percent": {"O": 66, "Ru": 26}}, {"branches": 2, "range_cm-1": [762, 769], "kinetic_energy_percent": {"O": 96}}], "zero_point_energy_meV_per_atom": 68.6, "vibrational_free_energy_meV_per_atom": {"50 K": 68, "100 K": 67, "200 K": 59, "298 K": 43, "600 K": -40, "1000 K": -205}, "vibrational_entropy_J_per_K_mol_atoms": {"50 K": 1.2, "100 K": 4.4, "200 K": 11.7, "298 K": 18.4, "600 K": 33.3, "1000 K": 45.4}, "isochoric_heat_capacity_J_per_K_mol_atoms": {"50 K": 2.6, "100 K": 7.0, "200 K": 14.6, "298 K": 18.8, "600 K": 23.1, "1000 K": 24.2}, "isochoric_specific_heat_at_298_K_J_per_g_K": 0.433, "mean_on_site_force_constant_N_per_m": {"Sr": 56, "Ru": 484, "O": 211}, "rms_displacement_along_one_axis_at_298_K_Å": {"Sr": 0.109, "Ru": 0.058, "O": 0.078}, "rms_displacement_along_one_axis_at_0_K_Å": {"Sr": 0.047, "Ru": 0.03, "O": 0.054}, "rms_displacement_by_axis_at_298_K_Å": {"Sr": {"a": 0.097, "b": 0.107, "c": 0.12}, "Ru": {"a": 0.058, "b": 0.056, "c": 0.059}, "O": {"a": 0.078, "b": 0.077, "c": 0.077}}}, "ground_state": {"method": "r²SCAN", "program": "dft", "energy_above_hull_meV_per_atom": 15, "magnetic_order": "antiferromagnetic", "kind_of_order_is_decided_in_this_method": false}, "notes_on_the_results": {"notes": ["The zone's boundary is listed only where a wave doubles the cell. The softest mode there has 50% of its kinetic energy on Ru, 31% on Sr and 20% on O. Sr moves furthest.", "It's calculated as a metal, without LO–TO splitting, so if the real crystal has a gap, the top of each band of modes may be too low.", "The forces are those of its calculated antiferromagnetic order at 0 K.", "The remaining notes are on the crystal's structure and ground state.", "The magnetic order is undecided, since the lowest states are too close to rank with confidence.", "Against the structure on which the magnetic orders were first compared, the lowest one's relaxation strains the crystal by up to 1.9% and shifts atoms by up to 0.10 Å.", "Without a U, the gap in r²SCAN of a compound with moments on an open d shell can be several times too narrow.", "The ground state leaves out spin–orbit coupling, which is strong on Ru, and can change or remove the moments, and with them the order and any gap."]}, "run_times": {"this_property": ["r²SCAN single point, 383 runs (spin-polarised): from 74 s (54 atoms, 96 k-points) to 7.0 min (108 atoms, 48 k-points) on 16 vCPUs, summing to 24 h.", "phonopy, phonon spectrum and thermal properties from given force constants (27 atoms): 4 s on 4 vCPUs (Intel Xeon).", "phonopy, phonon density of states from given force constants (27 atoms): 2 s on 4 vCPUs (Intel Xeon).", "phonopy, phonon dispersion from given force constants (27 atoms): 2 s on 4 vCPUs (Intel Xeon).", "Together these used 383 vCPU-hours."]}}